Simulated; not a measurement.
{"formula": "AtCl3", "space_group": "Cmc2_1", "property": "phonon spectrum", "method": {"name": "harmonic phonons by finite displacements in r²SCAN+rVV10", "program": "The DFT code for the forces and phonopy 4.13 for the dynamical matrices, with our own scripts for the force constants, their interpolation and the sums", "known_error": "In our tests of r²SCAN on insulators without moments, the highest optical frequency at Γ, without any longitudinal shift, was typically 1.3% from the measured one (91 crystals) and the entropy at 298 K 1.2% (62), with nine in ten within about 6 and 4%, but one soft polar mode was 30% too low. Those tests had phonopy's usual interpolation, and not this one, which hasn't been tested against measurement. It's least sure for the softest sound waves, which it can make too stiff or too soft, and so for the displacements, above all in layers, chains or molecules."}, "notes": ["The force constants are from frozen waves at 6 distinct wavevectors, on a superlattice that is at least 11 Å across.", "The LO–TO splitting is from Born charges and ε∞ found by perturbation theory with r²SCAN.", "The optical frequencies at Γ are without the shift of the longitudinal modes.", "The sums over the modes are given whether or not the crystal survives to each temperature, and leave out anharmonicity and thermal expansion.", "An instability between the calculated wavevectors could be missed, as could a weak one to a uniform strain.", "The Debye temperature is that of a Debye spectrum with the same mean frequency, and can lie far from the usual one, which rests on the sound waves.", "Wavevectors q are in the reciprocal axes of the conventional cell. After ≡ comes the shortest equivalent one.", "The vibrations are calculated without spin–orbit coupling, which can shift them with such heavy atoms.", "The remaining notes are on the crystal's structure and ground state.", "Nearly all the compounds of At from which the hull is built are copies of like elements' compounds, so a missing competing phase is likelier than usual.", "Spin–orbit coupling, left out unless a result names it, is strong in At. In our r²SCAN tests it raised four astatides' formation energies by 0.2 eV per At atom, lowered KAtF₄'s by as much, and narrowed the astatides' gaps by up to 0.9 eV.", "The gap of a halide in r²SCAN+rVV10 is typically 25 to 35% too narrow, by our tests."], "caution": "Some of these results are doubtful; see the notes after them.", "values": {"has_imaginary_modes": false, "highest_frequency_cm-1": 334, "optical_frequencies_at_gamma_cm-1": [38, 50, 58, 62, 73, 75, 97, 98, 100, 114, 122, 123, 133, 157, 164, 186, 202, 294, 306, 319, 320], "highest_longitudinal_frequency_at_gamma_cm-1": 334, "frequencies_at_zone_boundary_cm-1": {"q = (0, 0, 1/2)": [23, 23, 32, 32, 58, 58, 73, 73, 85, 85, 93, 93, 119, 119, 131, 131, 162, 162, 228, 228, 306, 306, 329, 329], "q = (1, 0, 0) ≡ (0, 1, 0)": [25, 28, 29, 37, 38, 58, 61, 71, 85, 90, 92, 101, 114, 127, 128, 129, 159, 162, 185, 221, 301, 301, 318, 324], "q = (1, 0, 1/2) ≡ (0, 1, 1/2)": [25, 25, 38, 38, 58, 58, 63, 63, 84, 84, 98, 98, 121, 121, 132, 132, 160, 160, 210, 210, 302, 302, 324, 324], "q = (1/2, 1/2, 0)": [27, 35, 38, 44, 45, 50, 62, 66, 85, 88, 102, 105, 110, 113, 124, 132, 160, 165, 192, 229, 300, 301, 319, 319], "q = (1/2, 1/2, 1/2)": [31, 31, 43, 43, 53, 53, 71, 71, 83, 83, 101, 101, 111, 111, 131, 131, 162, 162, 206, 206, 300, 300, 323, 323]}, "dispersion_cm-1": {"(ζ, 0, 0)": {"ζ = 0": [0, 0, 0, 38, 50, 58, 62, 73, 75, 98, 100, 105, 114, 122, 123, 133, 157, 164, 186, 202, 294, 306, 319, 320], "ζ = 1/4*": [13, 17, 24, 46, 48, 57, 62, 68, 78, 95, 102, 108, 110, 118, 123, 134, 158, 164, 188, 206, 295, 304, 318, 319], "ζ = 1/2*": [24, 30, 38, 41, 51, 55, 65, 67, 78, 92, 102, 103, 110, 116, 125, 134, 160, 163, 191, 213, 298, 302, 318, 319], "ζ = 3/4*": [31, 32, 37, 38, 38, 56, 63, 72, 81, 92, 94, 101, 112, 125, 127, 130, 161, 162, 188, 219, 300, 301, 319, 321], "ζ = 1": [25, 28, 29, 37, 38, 58, 61, 71, 85, 90, 92, 101, 114, 127, 128, 129, 159, 162, 185, 221, 301, 301, 318, 324]}, "(0, ζ, 0)": {"ζ = 0": [0, 0, 0, 38, 50, 58, 62, 73, 75, 97, 98, 101, 114, 122, 124, 133, 157, 166, 186, 256, 294, 313, 319, 324], "ζ = 1/4*": [10, 13, 22, 39, 49, 56, 62, 73, 78, 96, 98, 100, 114, 123, 124, 132, 157, 167, 186, 251, 295, 311, 319, 324], "ζ = 1/2*": [17, 21, 38, 38, 48, 51, 61, 71, 84, 94, 96, 99, 113, 123, 126, 131, 159, 166, 187, 240, 296, 307, 319, 324], "ζ = 3/4*": [20, 28, 34, 36, 45, 57, 59, 71, 86, 91, 92, 100, 114, 125, 128, 129, 160, 163, 185, 227, 298, 304, 319, 324], "ζ = 1": [25, 28, 29, 37, 38, 58, 61, 71, 85, 90, 92, 101, 114, 127, 128, 129, 159, 162, 185, 221, 301, 301, 318, 324]}, "(0, 0, ζ)": {"ζ = 0": [0, 0, 0, 38, 50, 58, 62, 73, 80, 97, 98, 100, 114, 122, 123, 134, 160, 164, 202, 246, 306, 306, 320, 334], "ζ = 1/8*": [6, 8, 16, 37, 52, 57, 63, 74, 81, 96, 97, 99, 115, 122, 123, 135, 160, 164, 205, 245, 306, 306, 320, 333], "ζ = 1/4*": [11, 17, 29, 33, 55, 56, 66, 75, 81, 94, 96, 96, 116, 122, 125, 134, 160, 164, 211, 241, 306, 306, 322, 333], "ζ = 3/8*": [17, 25, 28, 36, 55, 59, 70, 75, 82, 91, 93, 94, 118, 121, 128, 133, 161, 163, 219, 235, 306, 306, 325, 331], "ζ = 1/2": [23, 23, 32, 32, 58, 58, 73, 73, 85, 85, 93, 93, 119, 119, 131, 131, 162, 162, 228, 228, 306, 306, 329, 329]}}, "density_of_states": {"bin_width_cm-1": 20, "percent_of_modes": [1, 13, 11, 9, 13, 10, 10, 2, 7, 2, 4, 2, 0, 0, 2, 9, 6]}, "mean_frequency_cm-1": 134, "mean_frequency_by_element_cm-1": {"At": 83, "Cl": 151}, "debye_temperature_of_the_mean_frequency_K": 258, "widest_gap_cm-1": 38, "branch_groups": [{"branches": 16, "range_cm-1": [0, 134], "kinetic_energy_percent": {"Cl": 68, "At": 32}}, {"branches": 2, "range_cm-1": [157, 167], "kinetic_energy_percent": {"Cl": 88, "At": 12}}, {"branches": 2, "range_cm-1": [185, 256], "kinetic_energy_percent": {"Cl": 91}}, {"branches": 4, "range_cm-1": [294, 334], "kinetic_energy_percent": {"Cl": 89, "At": 11}}], "zero_point_energy_meV_per_atom": 25.0, "vibrational_free_energy_meV_per_atom": {"50 K": 23, "100 K": 16, "200 K": -12, "298 K": -52, "600 K": -215, "1000 K": -492}, "vibrational_entropy_J_per_K_mol_atoms": {"50 K": 9.0, "100 K": 19.4, "200 K": 33.7, "298 K": 42.9, "600 K": 59.9, "1000 K": 72.5}, "isochoric_heat_capacity_J_per_K_mol_atoms": {"50 K": 11.8, "100 K": 18.1, "200 K": 22.5, "298 K": 23.7, "600 K": 24.6, "1000 K": 24.8}, "isochoric_specific_heat_at_298_K_J_per_g_K": 0.3, "mean_on_site_force_constant_N_per_m": {"At": 159, "Cl": 66}, "rms_displacement_along_one_axis_at_298_K_Å": {"At": 0.15, "Cl": 0.195}, "rms_displacement_along_one_axis_at_0_K_Å": {"At": 0.041, "Cl": 0.07}, "rms_displacement_by_axis_at_298_K_Å": {"At": {"a": 0.163, "b": 0.146, "c": 0.141}, "Cl": {"a": 0.232, "b": 0.17, "c": 0.177}}}, "structure": {"cell": {"a": 6.51, "b": 9.624, "c": 7.828}, "sites": [["At", "4a", 0, 0.1662, 0], ["Cl", "4a", 0, 0.0889, 0.3413], ["Cl", "4a", 0, 0.2672, 0.7112], ["Cl", "4a", 0, 0.4017, 0.1281]], "relaxed_in": "r²SCAN+rVV10", "starting_structure": "a guess, made by putting other elements into another crystal's structure, with its cell estimated from like compounds, by learned potentials and a fit to DFT's volumes"}, "ground_state": {"method": "r²SCAN+rVV10", "program": "dft", "energy_above_hull_meV_per_atom": 24, "magnetic_order": "none"}, "notes_on_the_results": {"notes": ["For the interpolation, each force constant, apart from the dipoles' part, which is summed by Ewald's method, is shared among its pair's periodic images, with weights that fall as the seventh power of their distance, and the shares are then adjusted to meet Born and Huang's conditions of rotational invariance and zero stress. That leaves the modes at the superlattice's own wavevectors as they were calculated.", "The zone's boundary is listed only where a wave doubles the cell. The softest mode there has 53% of its kinetic energy on At and 47% on Cl, and moves the atoms mostly along a. Cl moves furthest.", "The displacements are rough, since they rest on long waves that slide layers, chains or molecules past one another.", "The dispersion's lines are in the reciprocal axes of the conventional cell, and run from Γ up to the wave that doubles the primitive cell. A point with * is interpolated, which is least sure for the lowest branches, and can make a real mode imaginary, or an imaginary one real. At ζ = 0 the longitudinal modes have their shift for that direction.", "The remaining notes are on the crystal's structure and ground state.", "The crystal lies 24 meV per atom above another structure of this formula, one built by analogy with a form of ICl₃, in space group P-1, made of separate At₂Cl₆ molecules."]}, "run_times": {"this_property": ["r²SCAN+rVV10 single point (8 atoms, 128 k-points): 39 s on 4 vCPUs (AMD EPYC).", "r²SCAN+rVV10 single point, 64 runs: from 25 s (8 atoms, 128 k-points) to 2.8 min (16 atoms, 64 k-points) on 16 vCPUs, summing to 76 min.", "r²SCAN DFPT permittivity and Born charges with their ground state (8 atoms, 60 k-points, 240-point k-mesh for the field's response in a reduced basis, 400-point k-mesh for the sum of the electric susceptibility): 2.0 min on 16 vCPUs (AMD EPYC).", "phonopy, phonon spectrum and thermal properties from given force constants (8 atoms): 2 s on 4 vCPUs (AMD EPYC).", "phonopy, phonon spectrum and thermal properties from given force constants (8 atoms): 6 s on 1 vCPU (Intel Xeon).", "phonopy, phonon density of states from given force constants (8 atoms): 1 s on 1 vCPU (Intel Xeon).", "phonopy, phonon dispersion from given force constants (8 atoms): 1 s on 1 vCPU (Intel Xeon).", "Together these used 21 vCPU-hours."]}}